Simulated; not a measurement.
{"series": "Adsorption of the compounds MF3 on amorphous HfO₂ with 6.7 F per nm²", "what_changes": "the central atom M", "about": "These values are gathered from the members' own records, and the series may have further members that aren't given here. A pair of members is compared in the methods that have both. The methods disagree on it if two put it in opposite orders, each by more than any stated margin, and it's otherwise too close to tell if one is within that margin. Signs are counted likewise. A percentage is null where the mean size is within the margin. Agreement between methods doesn't show that they're right.", "quantities": [{"quantity": "adsorption energy, in eV", "methods_and_checks": ["Plane-wave PAW DFT, with one adsorbate in a periodic slab's cell. A learned potential proposed the poses, r²SCAN+rVV10 relaxed the best, and the other functionals took its lowest structure, which they relaxed again on metals and left as it was elsewhere, so another form may be lower in them. Each value is for the lowest structure found in which the adsorbate stays whole, counted from the clean slab and the free adsorbate, and is negative for binding. A member that reacted in every start, or in effect in its lowest structure, is missing. Reactions weren't searched for and no barrier was calculated, so a member with no remark on a lower product may be only metastable too. Members can also differ in their cell, as each one's coverage shows, and unlike surfaces in their slab's thickness and in how fully they're ended."], "members": [{"member": "BF3", "note": "0.8 per nm²; F bonded to the surface's Hf at 2.23 Å, reaching below the outermost atoms; counted from a metastable form of the clean slab; its class is unchecked against measurements", "r²SCAN+rVV10": -1.69, "rev-vdW-DF2": -1.29, "RPBE-D3": -0.88, "HSE06-D3": -1.53, "ωB97M-V": -1.64}, {"member": "NF3", "note": "0.8 per nm²; N bonded to the surface's Hf at 2.67 Å, reaching below the outermost atoms; counted from a metastable form of the clean slab; the search also met a lower product of a reaction, at -5.13 eV in r²SCAN+rVV10; its class is unchecked against measurements", "r²SCAN+rVV10": -0.53, "rev-vdW-DF2": -0.35, "RPBE-D3": -0.22, "HSE06-D3": -0.4, "ωB97M-V": -0.52}, {"member": "ClF3", "note": "0.8 per nm²; F bonded to the surface's Hf at 2.14 Å, with 1 Cl–F bond much stretched, reaching below the outermost atoms; counted from a metastable form of the clean slab; the search also met a lower product of a reaction, at -2.83 eV in r²SCAN+rVV10; its class is unchecked against measurements; its own record has a doubt", "r²SCAN+rVV10": -1.2, "rev-vdW-DF2": -1.03, "RPBE-D3": -0.74, "HSE06-D3": -0.91, "ωB97M-V": -0.85}], "agreement": {"margin": 0.05, "all methods": {"on_each_member's_sign": {"agree": 3, "disagree": 0}, "on_each_pair's_order": {"agree": 3, "disagree": 0}}, "rev-vdW-DF2 against r²SCAN+rVV10": {"on_each_member's_sign": {"agree": 3, "disagree": 0}, "on_each_pair's_order": {"agree": 3, "disagree": 0}, "mean_difference": 0.25, "mean_absolute_difference_as_percent_of_the_mean_size": 21.9, "mean_absolute_difference_in_changes_between_members_as_percent_of_their_mean_size": 19.8}, "RPBE-D3 against r²SCAN+rVV10": {"on_each_member's_sign": {"agree": 3, "disagree": 0}, "on_each_pair's_order": {"agree": 3, "disagree": 0}, "mean_difference": 0.527, "mean_absolute_difference_as_percent_of_the_mean_size": 46.2, "mean_absolute_difference_in_changes_between_members_as_percent_of_their_mean_size": 43.1}, "HSE06-D3 against r²SCAN+rVV10": {"on_each_member's_sign": {"agree": 3, "disagree": 0}, "on_each_pair's_order": {"agree": 3, "disagree": 0}, "mean_difference": 0.193, "mean_absolute_difference_as_percent_of_the_mean_size": 17.0, "mean_absolute_difference_in_changes_between_members_as_percent_of_their_mean_size": 13.8}, "ωB97M-V against r²SCAN+rVV10": {"on_each_member's_sign": {"agree": 3, "disagree": 0}, "on_each_pair's_order": {"agree": 3, "disagree": 0}, "mean_difference": 0.137, "mean_absolute_difference_as_percent_of_the_mean_size": 12.0, "mean_absolute_difference_in_changes_between_members_as_percent_of_their_mean_size": 29.3}}}]}